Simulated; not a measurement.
{"formula": "Fr2NaCrH6", "space_group": "P-3m1", "property": "magnetic ground state among collinear orders", "method": {"name": "r²SCAN", "program": "dft", "known_error": "On insulators without a U in our tests, it told rightly whether a magnet has a net moment or is an antiferromagnet in 124 of 135, missed measured ordered moments by 0.4 μB on average, and gave an order to 9 of 22 that really have none."}, "notes": ["The moments are spins alone, and a site's is that within a sphere whose radius is about 0.4 of its atom's shortest bond.", "The values with spin–orbit coupling rest on a further run, with no atom moved and the spins started along c. All the others leave it out.", "Nearly all the compounds of Fr from which the hull is built are copies of like elements' compounds, so a missing competing phase is likelier than usual."], "caution": "Some of these results are doubtful; see the notes after them.", "values": {"magnetic_order": "antiferromagnetic", "kind_of_order_is_decided_in_this_method": true, "net_moment_μB_per_formula_unit": 0.0, "site_moments_μB": {"Cr": [2.18, -2.18]}, "with_spin_orbit": {"sizes_of_spin_moments_μB": {"Cr": 2.17}}, "without_it_on_the_same_k_points": {"sizes_of_spin_moments_μB": {"Cr": 2.18}}, "list_of_orders": [{"order": "the ground state's order (spins opposed in all of the Cr–Cr pairs at 5.61 Å and 2/3 at 6.46 Å)", "energy_meV_per_magnetic_atom": -0.8}, {"order": "spins opposed in all of the Cr–Cr pairs at 5.61 Å and none at 6.46 Å", "energy_meV_per_magnetic_atom": -0.4}, {"order": "spins opposed in none of the Cr–Cr pairs at 5.61 Å and 2/3 at 6.46 Å", "energy_meV_per_magnetic_atom": -0.2}, {"order": "parallel spins", "energy_meV_per_magnetic_atom": 0}]}, "structure": {"cell": {"a": 6.457, "c": 5.608}, "sites": [["Fr", "2d", "1/3", "2/3", 0.2814], ["Na", "1a", 0, 0, 0], ["Cr", "1b", 0, 0, 0.5], ["H", "6i", 0.1273, 0.8727, 0.6839]], "relaxed_in": "r²SCAN", "starting_structure": "a guess, made by putting other elements into another crystal's structure, with its cell estimated from like compounds, by learned potentials and a fit to DFT's volumes"}, "ground_state": {"method": "r²SCAN", "program": "dft", "energy_above_hull_meV_per_atom": 0}, "notes_on_the_results": {"notes": ["By their coarse meshes of k-points, the list's energies can be several meV off.", "The lowest orders that were compared lie within 1 meV per magnetic atom of each other, so in this method the crystal would order only below about 10 K, if at all, unless other pairs of spins couple more strongly.", "Spins are opposed in all of the Cr–Cr pairs at 5.61 Å and in 2/3 at 6.46 Å. The spins form alternating (011) layers, 4.0 Å apart.", "This is the lowest state found from five collinear starts. The list's distances and energies, per Cr, are from rougher runs with fewer k-points, on the structure relaxed from parallel spins. With the full k-points, and relaxed only where that promised a gain, this state lies 0.8 meV per Cr below parallel spins. Relaxing this order promised next to no gain, so its structure is the one to which the parallel start relaxed. The list leaves out the state without moments, which lies at +2965.", "Without a U, the gap in r²SCAN of a compound with moments on an open d shell can be several times too narrow."]}}